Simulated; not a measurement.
{"property": "cleavage with guests", "host": "CoSi2", "host_structure": "fluorite-type", "plane": "(1 1 1)", "guest": "Re on Co sites", "coverage": "2.05 per nm², which is 1 in 4 of the plane's own cells", "series": ["The cleavage of fluorite-type CoSi2 on (1 1 1), with guests on Co sites, 1 in 4 cells", "The cleavage of fluorite-type CoSi2 on (1 1 1), with Re on Co sites"], "definition": "The guests lie in an ordered sheet at the cut. The work of separation is the energy to part the crystal at a cut, per unit area, and so is the sum of the two new faces' energies. The rigid one moves the two sides apart with no atom relaxed, and the traction is its slope with the opening. The relaxed work's change for each guest is the guest's energy on the new face less that in the crystal, which is the segregation energy in Rice and Wang's theory of embrittlement. A negative one weakens the crystal. The number of guests is fixed, as in a fast fracture, and every cell is neutral. The relaxed work takes them from their lowest form in the crystal to their lowest on a face, and the rigid one parts the crystal as it has relaxed around them. The rigid values are those of one cut. The cut one layer further along, or one that leaves the guests on the other half, can be weaker. Other defects of the same atoms in the crystal, such as an interstitial guest beside a vacancy, weren't searched, and may be lower. The z axis is the plane's normal, so a slab's upper face is (1 1 1).", "method": "r²SCAN in VASP 6.6.1 (a patched build), on 48 sites that are 12.3 Å thick, in a cell of 7.51 × 7.51 Å at 60°, with about 12.5 Å of vacuum once they're apart. The learned potential PET-MAD ranked the plane's cuts, of which r²SCAN's lowest was taken, and searched the clean faces for a reconstruction in this cell. It then relaxed the guest from the faces' outermost Co sites, and from each sort of Co site in the crystal, in 22 relaxations. r²SCAN relaxed the lowest forms, and every value and structure here is DFT's. In the crystal the plane's lattice and the cell's lean were held, and its height relaxed on the coarser mesh, so the traction at no opening isn't quite zero. Moments were tried with the guest in the crystal and on a face. In the guest's relaxations, the host's own atoms were given moments only on a face whose clean form has some. Proposed forms in which a layer peels off were left out, since in a metastable crystal they begin another phase. So were clean faces on which the search's heat or hard shakes had put an atom on another element's site, or sunk one metal below another, which takes diffusion. The slab's middle, with 16 of its atoms, was held as in the crystal. The rest was relaxed on 12 k-points, and the energy is on 36 k-points, with Methfessel–Paxton smearing of 0.2 eV and, where its faces differ, a dipole correction. A relaxation had that only if the slab has a gap and its two vacuum levels differ by over 1 eV. The closed cell has the same points in the plane, and its cut was opened by lengthening its third vector, with fewer points along that as it opens, which can move the curve's tail by up to 3% of the work. All values are from plane waves to 600 eV and the PAW datasets Co_sv_GW, Si and Re_sv_GW (but Re_pv in PBEsol). Stresses were corrected for the basis's Pulay stress. Moments, parallel on each face, were tried on any d elements among the atoms that lose bonds. A magnetic state is given if it's over 4 meV lower, so where moments are just setting in, a traction can be too high by a few per cent of the peak. PBEsol, RPBE and r²SCAN+rVV10 repeated the key energies, and the traction at r²SCAN's peak, as single points on its structures, strained to their own lattices, but for r²SCAN+rVV10, which is on r²SCAN's. The other functionals had the starting moments of r²SCAN's magnetic states, and tried no others. Bader's charges are from critic2. Neighbours are listed out to 2.81 Å, or to 1.22 times the nearest one's distance if that is more, and gaps are those on the k-mesh. There is no spin–orbit coupling, zero-point motion or temperature.", "known_errors": "Values of this sort haven't been checked against measurements. In a few tests, a finer k-mesh, a thicker slab or single points in a second code, our DFT code, moved a guest's change in the relaxed work by about 0.01 eV, or under 1% of its cell's work. A harder search of 9 random cases moved none by over 0.01 eV. Those forms are included, but a face, or a guest on a site, may have a lower one too. The changes in the rigid work and the traction depend far more on the guest's form, and on how it lies to the cut: with N in AlN, two equally low forms give the first as 0.0 and −1.0 eV. ", "agreement_on_that_change": "The methods agree on the sign. They span 0.17 eV, or 28% of their mean size.", "change_in_the_rigid_work_eV_per_guest": {"r2SCAN": -0.5, "PBEsol": -0.42, "RPBE": -0.37, "r2SCAN+rVV10": -0.5}, "change_in_the_peak_traction_percent": {"r2SCAN": -4.4, "PBEsol": -3.9, "RPBE": -2.9, "r2SCAN+rVV10": -4.8}, "agreement_on_the_traction's_change": "The methods agree on the sign. They span 1.9 percentage points, or 48% of their mean size.", "relaxed_work_of_separation_J_per_m2": {"with_guests": {"r2SCAN": 3.13, "PBEsol": 3.23, "RPBE": 2.46, "r2SCAN+rVV10": 3.61}, "clean": {"r2SCAN": 3.36, "PBEsol": 3.42, "RPBE": 2.63, "r2SCAN+rVV10": 3.84}}, "peak_traction_GPa": {"with_guests": {"r2SCAN": 29.4, "PBEsol": 28.0, "RPBE": 24.4, "r2SCAN+rVV10": 30.3}, "clean": {"r2SCAN": 30.7, "PBEsol": 29.2, "RPBE": 25.2, "r2SCAN+rVV10": 31.8}}, "cut": {"bonds_broken_in_the_cell": "8 Co–Si of 2.30 Å, 12 Si–Si of 2.66 Å", "outermost_atoms": "4 Si on both faces", "gap_between_its_atomic_planes_ang": 1.53}, "perfect_crystal_r2SCAN": {"space_group": "Fm-3m (225)", "conventional_cell_to_which_the_indices_refer": {"a_ang": 5.313}, "atoms": [{"element": "Si", "neighbours_ang": "4 Co at 2.300, 6 Si at 2.656", "bader_charge_e": 0.61}, {"element": "Co", "neighbours_ang": "8 Si at 2.300", "bader_charge_e": -1.22}]}, "guest_in_the_crystal_r2SCAN": {"distance_from_the_cut's_middle_ang": 1.61, "neighbours_ang": "8 Si at 2.463", "bader_charge_e": -1.27, "expansion_along_the_normal_ang": 0.16, "starts_on_the_coarser_mesh": [{"start": "one of the search's", "energy_eV": 0.31, "distance_from_the_cut's_middle_ang": 1.6, "neighbours_ang": "6 Si at 2.435, 2 Si at 2.453"}, {"start": "one of the search's", "ended": "as the one given"}], "structure": {"cell_ang": [[7.513, 0.0, 0.0], [3.757, 6.507, 0.0], [-3.757, -2.169, 12.433]], "atoms_ang": ["Si -0.018 -0.004 0.924", "Co 1.842 1.155 1.600", "Si -1.872 -1.127 2.380", "Si 1.850 1.096 3.912", "Co 3.738 2.165 4.671", "Si -0.018 -0.004 5.448", "Si 3.738 2.165 6.958", "Co 5.561 3.302 7.742", "Si 1.891 1.001 8.535", "Si 5.396 3.382 10.024", "Si 3.738 2.165 11.684", "Si 1.891 3.329 0.807", "Co 3.812 4.312 1.600", "Si -0.064 2.163 2.380", "Si 3.757 4.334 3.912", "Co 5.628 5.437 4.671", "Si 1.850 3.233 5.430", "Si 5.641 5.457 6.962", "Co 7.568 6.524 7.742", "Si 3.654 4.346 8.535", "Si 7.720 6.627 10.024", "Co 9.512 7.827 10.887", "Si 5.396 5.285 11.751", "Si 3.654 -0.017 0.807", "Co 5.561 1.027 1.600", "Si 1.881 -1.048 2.380", "Si 5.608 1.063 3.912", "Co 7.473 2.165 4.671", "Si 3.757 -0.005 5.430", "Si 7.449 2.167 6.962", "Co 9.355 3.175 7.742", "Si 5.670 1.147 8.535", "Si 9.368 2.992 10.024", "Co 10.975 4.334 10.887", "Si 7.720 2.041 11.751", "Si 5.670 3.182 0.807", "Co 7.495 4.334 1.572", "Si 3.738 2.165 2.383", "Si 7.495 4.334 3.894", "Co 9.384 5.399 4.671", "Si 5.608 3.266 5.430", "Si 9.394 5.377 6.962", "Co 11.252 6.503 7.770", "Si 7.495 4.334 8.417", "Si 11.252 6.503 10.091", "Co 13.268 7.347 10.887", "Si 9.368 5.675 11.751", "Re 7.495 4.334 10.887"]}}, "guest_on_a_face_r2SCAN": {"face": "upper", "height_over_the_host's_outermost_atom_ang": -0.59, "neighbours_ang": "3 Si at 2.441, 3 Si at 2.476, 1 Si at 2.490", "bader_charge_e": -0.96, "work_function_eV": {"upper_face": 5.03, "lower_face": 5.2}, "starts_on_the_coarser_mesh": [{"start": "one of the search's", "ended": "as the one given"}], "structure": {"cell_ang": [[7.513, 0.0, 0.0], [3.757, 6.507, 0.0], [0.0, 0.0, 23.2]], "atoms_ang": ["Si 0.000 0.000 6.383", "Co 1.880 1.084 7.033", "Si -1.880 -1.084 7.791", "Si 1.878 1.083 9.330", "Co 3.757 2.169 10.084", "Si 0.000 0.000 10.851", "Si 3.757 2.169 12.385", "Co 5.635 3.253 13.151", "Si 1.887 1.042 13.902", "Si 5.469 3.396 15.419", "Si 3.757 2.169 16.844", "Si 1.878 3.254 6.382", "Co 3.756 4.336 7.033", "Si 0.001 2.169 7.791", "Si 3.756 4.338 9.330", "Co 5.635 5.422 10.084", "Si 1.878 3.253 10.851", "Si 5.635 5.422 12.385", "Co 7.513 6.506 13.151", "Si 3.716 4.351 13.902", "Si 7.721 6.579 15.419", "Co 9.534 7.824 16.212", "Si 5.338 5.278 17.035", "Si 3.756 -0.001 6.382", "Co 5.635 1.085 7.033", "Si 1.879 -1.086 7.791", "Si 5.636 1.084 9.330", "Co 7.513 2.169 10.084", "Si 3.757 0.000 10.851", "Si 7.513 2.169 12.385", "Co 9.392 3.253 13.151", "Si 5.667 1.113 13.902", "Si 9.351 3.037 15.419", "Co 10.997 4.344 16.212", "Si 7.787 1.983 17.035", "Si 5.636 3.253 6.382", "Co 7.513 4.337 7.026", "Si 3.757 2.169 7.784", "Si 7.513 4.337 9.321", "Co 9.392 5.422 10.084", "Si 5.635 3.253 10.851", "Si 9.392 5.422 12.385", "Co 11.270 6.506 13.151", "Si 7.513 4.337 13.960", "Si 11.270 6.506 15.460", "Co 13.279 7.351 16.212", "Si 9.415 5.751 17.035", "Re 7.513 4.337 16.450"]}}, "clean_slab_r2SCAN": {"work_function_eV": 5.18, "largest_move_from_the_crystal's_sites_ang": 0.13}, "rigid_opening_with_guests_r2SCAN": {"columns": ["opening_ang", "energy_J_per_m2", "traction_GPa"], "rows": ["0 | 0.0 | 0.3", "0.25 | 0.393 | 26.0", "0.45 | 0.96 | 29.4", "0.65 | 1.524 | 26.7", "0.9 | 2.113 | 20.6", "1.4 | 2.824 | 8.38", "2.2 | 3.148 | 2.14", "apart | 3.318 | –"]}, "rigid_opening_clean_r2SCAN": {"columns": ["opening_ang", "energy_J_per_m2", "traction_GPa"], "rows": ["0 | 0.0 | 0.26", "0.25 | 0.413 | 27.4", "0.45 | 1.008 | 30.7", "0.65 | 1.592 | 27.8", "0.9 | 2.206 | 21.7", "1.4 | 2.965 | 8.74", "2.2 | 3.303 | 2.13", "apart | 3.483 | –"]}, "run_times": ["r²SCAN relaxation of the crystal, in VASP (3 atoms): 308 s on 16 vCPUs (AMD EPYC).", "a search of cuts and their faces on the learned potential PET-MAD (12 atoms): 137 s on 16 vCPUs (AMD EPYC).", "r²SCAN relaxation of a slab, in VASP (12 atoms): 351 s on 16 vCPUs (AMD EPYC).", "r²SCAN trial of moments, in VASP (12 atoms): 298 s on 16 vCPUs (AMD EPYC).", "r²SCAN relaxation of a slab, from a shake, in VASP (12 atoms): 1,042 s on 16 vCPUs (AMD EPYC).", "a search of faces in a wider cell on the learned potential PET-MAD (48 atoms): 254 s on 16 vCPUs (Intel Xeon).", "r²SCAN relaxation of a slab, in VASP, 2 runs (48 atoms): 538 to 2,697 s each on 32 vCPUs (Intel Xeon).", "r²SCAN trial of moments, in VASP, 3 runs (48 atoms): 1,198 to 2,226 s each on 32 vCPUs (AMD EPYC, Intel Xeon).", "r²SCAN relaxation of a slab, from a shake, in VASP (48 atoms): 2,928 s on 32 vCPUs (AMD EPYC).", "a search of a guest's sites on the learned potential PET-MAD (48 atoms): 210 s on 16 vCPUs (AMD EPYC).", "r²SCAN single point of the closed cell, in VASP, 3 runs (48 atoms): 535 to 1,104 s each on 32 vCPUs (AMD EPYC, Intel Xeon).", "r²SCAN single point of a slab, in VASP, 4 runs (48 atoms): 1,134 to 4,966 s each on 32 vCPUs (AMD EPYC).", "r²SCAN single point of a partly opened cut, in VASP, 12 runs (48 atoms): 600 to 1,387 s each on 32 vCPUs (AMD EPYC, Intel Xeon).", "PBEsol relaxation of the crystal, in VASP (3 atoms): 21 s on 16 vCPUs (AMD EPYC).", "PBEsol single point of the closed cell, in VASP, 2 runs (48 atoms): 426 to 527 s each on 32 vCPUs (AMD EPYC).", "PBEsol single point of a slab, in VASP, 4 runs (48 atoms): 687 to 921 s each on 32 vCPUs (AMD EPYC, Intel Xeon).", "PBEsol single point of a partly opened cut, in VASP, 2 runs (48 atoms): 433 to 487 s each on 32 vCPUs (AMD EPYC, Intel Xeon).", "RPBE relaxation of the crystal, in VASP (3 atoms): 29 s on 16 vCPUs (AMD EPYC).", "RPBE single point of the closed cell, in VASP, 2 runs (48 atoms): 679 to 680 s each on 32 vCPUs (AMD EPYC).", "RPBE single point of a slab, in VASP, 4 runs (48 atoms): 578 to 1,261 s each on 32 vCPUs (AMD EPYC, Intel Xeon).", "RPBE single point of a partly opened cut, in VASP, 2 runs (48 atoms): 501 to 940 s each on 32 vCPUs (AMD EPYC, Intel Xeon).", "r²SCAN+rVV10 single point of the closed cell, in VASP, 2 runs (48 atoms): 1,139 to 1,325 s each on 32 vCPUs (AMD EPYC).", "r²SCAN+rVV10 single point of a slab, in VASP, 4 runs (48 atoms): 1,374 to 2,181 s each on 32 vCPUs (AMD EPYC, Intel Xeon).", "r²SCAN+rVV10 single point of a partly opened cut, in VASP, 2 runs (48 atoms): 945 to 1,111 s each on 32 vCPUs (AMD EPYC).", "r²SCAN relaxation of the crystal with its guest, in VASP, 2 runs (48 atoms): 1,087 to 8,203 s each on 32 vCPUs (AMD EPYC)."]}